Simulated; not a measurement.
{"step": "CH2CHC* → CHCHC* + H*", "face": "Al₃Ti(110)", "method": "r²SCAN+rVV10 single points in two plane-wave PAW programs, our DFT code and VASP 6.6.1 (at 600 eV, mostly on its GW or hard potentials, with real-space projectors and from a rough start in RPBE), on a saddle and the minima on its two sides, as rev-vdW-DF2 made them from a learned potential's path. They share the slab of 84 atoms, the k-mesh and the smearing. Both values are without spin, so that they can be compared. rev-vdW-DF2 found no moment at the saddle, though r²SCAN may have a lower, magnetic state. The minima needn't be the lowest states of the reactants and products, and a star marks what is adsorbed. This tests the programs, and says nothing of the functional's own error.", "bonded": {"before": "C to 3 Al and 1 Ti; C to 1 Al (×2)", "top": "C to 3 Al and 1 Ti; C to 1 Al; H to 1 Ti", "after": "C to 3 Al and 1 Ti; C to 1 Al; C to 2 Al; H to 2 Al and 1 Ti"}, "top_above_the_minimum_before_it_eV": {"our DFT code": 0.898, "VASP": 0.896, "difference": "0.002 eV, 0.2% of their mean size"}, "top_above_the_minimum_after_it_eV": {"our DFT code": 1.132, "VASP": 1.138, "difference": "0.006 eV, 0.5% of their mean size"}, "run_times": ["r²SCAN+rVV10 single point on a slab in our DFT code, with a search for lower electronic states, 3 runs (90 atoms): 103 to 191 s each on 16 vCPUs (AMD EPYC)."]}